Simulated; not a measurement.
{"material": "Fm-3m LaMg₃(100) on P2₁/c HfO₂(10-1)", "family": "metals on semiconductors and insulators", "design": {"substrate": "HfO2", "film": "LaMg3", "fit": 1}, "method": "One abrupt interface between two stoichiometric slabs in vacuum, at 0 K, with the film strained to the substrate. Indices are on the axes of each space group's standard setting. Each crystal was relaxed beforehand in r²SCAN+rVV10 in VASP. The learned potential PET-MAD ranked its faces and endings, and with D3 chose the arrangement, and but for magnetic metals and some other magnets set the film's thinning and inner displacements and each slab's far face, which DFT holds as they are. r²SCAN+rVV10 in our DFT code (PAW, 480 eV, dipole correction) relaxed up to 6 Å on each side of the interface, and the same atoms of each slab alone, for up to three pairs of endings. The values are those of the pair with the highest work of separation less the cost of its two cuts, which is the potential's less what the bare slabs gain in DFT. Band edges are those of the unstrained bulk crystals in HSE06, plus any spin–orbit shift from r²SCAN in VASP, lined up by the atoms' potentials in each slab's middle, and followed to the interface along any field there.", "check_against_measurements": {"summary": "The barriers were compared with published measurements on 249 pairs, whatever face was measured and with a pair's two barriers related by its measured gap, and were 0.45 eV off for electrons and 0.53 for holes (root mean square), with the largest misses on wide gaps. Their differences between two substrates under one metal beat predicting none, though for electrons only narrowly without the gaps of over 5 eV, but those between two metals on one substrate didn't: they were 0.44 eV off against 0.38, though 70% of those measured at 0.2 eV or more had the right sign. The works were compared with those of 62 pairs, mostly from liquid drops on ceramics or glass and then raised by 28% (the median by which the solid metals' calculated surface energies exceed their liquids' measured surface tensions), and were 0.76 J/m² too high on average, most of all on nitrides, SiC and diamond, and their differences were worse than predicting none (1.04 against 0.54 J/m²). The dipole is unchecked. Where two metals' barriers were calculated to differ by 0.65 eV or more, the measured difference was typically a third of that, so a ranking of metals is the calculation's, and may not hold in real contacts. The 25 electron barriers that were calculated at 0.6 eV or less, with 1.5 eV or more for holes, were 0.5 eV too low on average. About a fifth of the library was added after this comparison: most of its magnets, ordered alloys and semimetals, every crystal of over 24 atoms, and those with Pr, Nd or a noble gas. Eleven electron barriers with those metals, seven of them Cr's, were then 0.77 eV off, or 0.43 without Cr on BN, which was 2.2 eV too low. Three more were stopped unfinished.", "properties": {"electron barrier": {"bar": "missed, with an error in a change of substrate of 0.63 eV, against a bar of 0.40 and 1.31 for predicting no change", "least_change_taken_as_resolved": "0.65 eV"}, "hole barrier": {"bar": "missed, with an error in a change of substrate of 0.80 eV, against a bar of 0.40 and 1.71 for predicting no change", "least_change_taken_as_resolved": "0.8 eV"}}, "failed": {"a barrier's change between two metals on one substrate": "an error of 0.44 eV, against a bar of 0.40 and 0.38 for predicting no change", "work of separation": "an error in a change of 1.04 J/m², against a bar of 0.45 and 0.54 for predicting no change"}}, "known_limit": "Against measurements of liquid metals on crystals with a gap, this method's works of separation did worse than predicting no change. They are those of ideal, clean faces, and can be many times the measured ones, above all on diamond, SiC and nitrides.", "warnings": ["Nothing tests how far the two crystals would react in time, or whether this interface could be grown. Other faces, endings or oxygen contents can give very different values."], "caution": "Some of these results are doubtful; see the notes after them.", "substrate": {"formula": "HfO2", "space_group": "P2_1/c", "lattice_lengths_A": [5.093, 5.17, 5.267], "face": "(10-1)", "cells_in_the_ending": 1, "outer_planes_before_relaxing": "O, HfO at 0.7 Å, HfO at 1.1 Å, O₂ at 1.9 Å (the cut goes through a plane of O₂, and leaves it partly filled, with O)", "on_the_relaxed_bare_face": "each element's outermost atom lies at a depth of 0.0 Å for O and 0.9 Å for Hf", "hse06_gap_eV": 5.67, "r2scan_rvv10_gap_without_spin_orbit_coupling_eV": 4.57, "spin_orbit_coupling_included": true, "bare_ionisation_energy_eV": 7.58, "bare_electron_affinity_eV": 1.91}, "film": {"formula": "LaMg3", "space_group": "Fm-3m", "lattice_lengths_A": [7.47, 7.47, 7.47], "face": "(100)", "cells_in_the_ending": 1, "outer_planes_before_relaxing": "LaMg, Mg₂ at 1.9 Å", "on_the_relaxed_bare_face": "each element's outermost atom lies at a depth of 0.0 Å for La and 0.3 Å for Mg", "note": "The lattice lengths are the unstrained crystal's, and the bare levels the strained film's.", "bare_work_function_eV": 3.17}, "fit": "4 cells of LaMg₃(100) on 3 of HfO₂(10-1), with [011] along [010], in 103.9 Å² and 244 atoms; the film is strained by −2.1% and −4.9% in the plane and +4.1% along its normal", "values": {"electron_barrier_eV": 1.17, "hole_barrier_eV": 4.49, "work_of_separation_J_per_m2": 1.51, "shortest_distance_across_A": 2.01, "interface_dipole_eV": 0.09}, "standard_errors": {}, "definitions": {"electron_barrier_eV": "The substrate's conduction edge less the Fermi level.", "hole_barrier_eV": "The Fermi level less the substrate's valence edge.", "work_of_separation_J_per_m2": "The energy to part the interface into two relaxed slabs, with the film still strained.", "shortest_distance_across_A": "The shortest distance between an atom of the substrate and one of the film.", "interface_dipole_eV": "How far joining raises the film's levels against the substrate's, from where a common vacuum level puts them."}, "search": ["the learned potential PET-MAD, with D3's dispersion, relaxed 32 placings of 2 pairs of endings, and has a work of separation of 1.75 J/m² for this one", "HfO₂ ends, before relaxing and in one cell of its face, in O, HfO at 0.7 Å, HfO at 1.1 Å, O₂ at 1.9 Å (the cut goes through a plane of O₂, and leaves it partly filled, with O)", "LaMg₃ ends, before relaxing and in one cell of its face, in LaMg, Mg₂ at 1.9 Å"], "other_endings": ["in the same DFT with LaMg₃ ending in Mg₂, LaMg at 1.9 Å, which ranks 0.11 J/m² behind: electron barrier 1.10 eV, hole barrier 4.57 eV, dipole +0.28 eV and work of separation 1.40 J/m², with a bare work function of 3.29 eV for LaMg₃ and Mg–O nearest across (its joined cell's furthest atom, of Mg, moved 2.46 Å; less sure, for a rearranged joined cell and the start of a reaction or of mixing)"], "bonding": "shortest distance across 2.01 Å (Mg–O, the film's atom first); contacts within 1.17 times their covalent radii and 0.7 Å of both atoms' shortest: Mg–O 1.9 per nm² at 2.01–2.21 Å, La–O 7.7 per nm² at 2.26–3.09 Å, Mg–Hf 2.9 per nm² at 2.90–3.28 Å", "structure": {"cell_A": [[5.17, 0.0, 0.0], [0.0, 20.103, 0.0], [0.0, 0.0, 50.4]], "symbols": "O Hf O O Hf O O Hf O O Hf O O Hf O O Hf O O Hf O O Hf O O Hf O O Hf O O Hf O O Hf O O Hf O O Hf O O Hf O O Hf O O Hf O O Hf O O Hf O O Hf O O Hf O O Hf O O Hf O O Hf O O Hf O O Hf O O Hf O O Hf O O Hf O O Hf O O Hf O O Hf O O Hf O O Hf O O Hf O O Hf O O Hf O O Hf O O Hf O O Hf O O Hf O O Hf O O Hf O O Hf O O Hf O O Hf O O Hf O O Hf O O Hf O O Hf O O Hf O O Hf O O Hf O O Hf O O Hf O O Hf O O Hf O O Hf O O Hf O O Hf O Mg Mg La Mg Mg Mg La Mg Mg Mg La Mg Mg Mg La Mg Mg Mg La Mg Mg Mg La Mg Mg Mg La Mg Mg Mg La Mg Mg Mg La Mg Mg Mg La Mg Mg Mg La Mg Mg Mg La Mg Mg Mg La Mg Mg Mg La Mg Mg Mg La Mg Mg Mg La Mg", "substrate_atoms": 180, "positions_from_the_learned_potential_A": [[4.76, 5.87, 7.62], [5.0, 0.94, 8.55], [3.95, 2.89, 8.52], [1.23, 2.55, 8.74], [0.09, 4.4, 8.93], [0.97, 6.37, 9.57], [3.5, 0.72, 9.78], [2.74, 2.69, 10.22], [3.85, 4.68, 10.43], [1.33, 4.21, 10.76], [2.38, 6.15, 10.98], [1.71, 1.39, 11.5], [4.29, 2.51, 11.7], [4.95, 4.4, 12.34], [3.93, 6.39, 12.49], [1.25, 5.92, 12.76], [0.21, 1.22, 12.87], [0.85, 3.14, 13.53], [3.43, 4.24, 13.69], [2.8, 6.17, 14.33], [3.84, 1.45, 14.47], [1.33, 0.97, 14.73], [2.37, 2.94, 14.87], [1.74, 4.88, 15.51], [4.32, 5.98, 15.67], [4.96, 1.21, 16.3], [3.92, 3.19, 16.44], [1.25, 2.71, 16.71], [0.21, 4.68, 16.85], [0.85, 6.62, 17.48], [3.43, 1.02, 17.64], [2.8, 2.96, 18.28], [3.84, 4.93, 18.42], [1.33, 4.45, 18.68], [2.37, 6.43, 18.82], [1.74, 1.66, 19.46], [4.32, 2.76, 19.62], [4.96, 4.7, 20.25], [3.92, 6.67, 20.39], [1.25, 6.19, 20.66], [0.21, 1.47, 20.8], [0.85, 3.4, 21.43], [3.43, 4.5, 21.59], [2.78, 6.43, 22.19], [3.83, 1.7, 22.38], [1.33, 1.24, 22.65], [2.36, 3.22, 22.74], [1.68, 5.13, 23.38], [4.21, 6.27, 23.72], [4.97, 1.5, 24.17], [3.93, 3.46, 24.34], [1.29, 2.97, 24.65], [0.22, 4.96, 24.78], [0.95, 0.21, 25.31], [3.7, 1.4, 25.79], [2.75, 3.26, 26.14], [3.88, 5.09, 26.44], [1.35, 4.76, 26.57], [2.47, 6.63, 26.58], [1.86, 1.92, 27.39], [4.76, 12.57, 7.62], [5.0, 7.64, 8.55], [3.95, 9.59, 8.52], [1.23, 9.25, 8.74], [0.09, 11.1, 8.93], [0.97, 13.07, 9.57], [3.5, 7.42, 9.78], [2.74, 9.39, 10.22], [3.85, 11.38, 10.43], [1.33, 10.91, 10.76], [2.38, 12.85, 10.98], [1.71, 8.09, 11.5], [4.29, 9.22, 11.7], [4.95, 11.1, 12.34], [3.93, 13.09, 12.49], [1.25, 12.62, 12.76], [0.21, 7.92, 12.87], [0.85, 9.84, 13.53], [3.43, 10.94, 13.69], [2.8, 12.87, 14.33], [3.84, 8.15, 14.47], [1.33, 7.67, 14.73], [2.37, 9.64, 14.87], [1.74, 11.58, 15.51], [4.32, 12.68, 15.67], [4.96, 7.91, 16.3], [3.92, 9.89, 16.44], [1.25, 9.41, 16.71], [0.21, 11.38, 16.85], [0.85, 13.32, 17.48], [3.43, 7.72, 17.64], [2.8, 9.66, 18.28], [3.84, 11.63, 18.42], [1.33, 11.15, 18.68], [2.37, 13.13, 18.82], [1.74, 8.36, 19.46], [4.32, 9.46, 19.62], [4.96, 11.4, 20.25], [3.92, 13.37, 20.39], [1.25, 12.89, 20.66], [0.21, 8.17, 20.8], [0.85, 10.11, 21.43], [3.43, 11.2, 21.59], [2.77, 13.15, 22.22], [3.83, 8.38, 22.37], [1.32, 7.92, 22.65], [2.37, 9.91, 22.71], [1.65, 11.81, 23.33], [4.1, 12.99, 23.87], [4.97, 8.18, 24.16], [3.95, 10.12, 24.27], [1.3, 9.64, 24.62], [0.22, 11.65, 24.77], [0.94, 6.92, 25.34], [3.7, 8.05, 25.79], [2.76, 9.91, 26.05], [3.95, 11.58, 26.48], [1.39, 11.4, 26.51], [2.52, 13.28, 26.62], [1.93, 8.78, 27.54], [4.76, 19.27, 7.62], [5.0, 14.34, 8.55], [3.95, 16.29, 8.52], [1.23, 15.95, 8.74], [0.09, 17.8, 8.93], [0.97, 19.77, 9.57], [3.5, 14.12, 9.78], [2.74, 16.09, 10.22], [3.85, 18.08, 10.43], [1.33, 17.61, 10.76], [2.38, 19.55, 10.98], [1.71, 14.8, 11.5], [4.29, 15.92, 11.7], [4.95, 17.8, 12.34], [3.93, 19.79, 12.49], [1.25, 19.32, 12.76], [0.21, 14.62, 12.87], [0.85, 16.54, 13.53], [3.43, 17.64, 13.69], [2.8, 19.57, 14.33], [3.84, 14.85, 14.47], [1.33, 14.37, 14.73], [2.37, 16.34, 14.87], [1.74, 18.28, 15.51], [4.32, 19.38, 15.67], [4.96, 14.62, 16.3], [3.92, 16.59, 16.44], [1.25, 16.11, 16.71], [0.21, 18.09, 16.85], [0.85, 20.02, 17.48], [3.43, 14.42, 17.64], [2.8, 16.36, 18.28], [3.84, 18.33, 18.42], [1.33, 17.85, 18.68], [2.37, 19.83, 18.82], [1.74, 15.06, 19.46], [4.32, 16.16, 19.62], [4.96, 18.1, 20.25], [3.92, 20.07, 20.39], [1.25, 19.6, 20.66], [0.21, 14.87, 20.8], [0.85, 16.81, 21.43], [3.43, 17.91, 21.59], [2.79, 19.83, 22.2], [3.84, 15.09, 22.45], [1.3, 14.63, 22.68], [2.35, 16.62, 22.78], [1.68, 18.53, 23.39], [4.23, 19.67, 23.7], [4.97, 14.9, 24.29], [3.9, 16.81, 24.47], [1.29, 16.37, 24.69], [0.21, 18.35, 24.81], [1.05, 13.54, 25.27], [3.93, 14.77, 26.14], [2.76, 16.69, 26.31], [3.88, 18.64, 26.4], [1.34, 18.2, 26.6], [2.43, 0.05, 26.61], [1.73, 15.17, 27.26], [2.53, 14.92, 42.78], [5.11, 12.41, 42.74], [2.52, 12.41, 40.7], [5.11, 14.92, 40.69], [5.11, 12.41, 38.8], [2.53, 14.93, 38.73], [5.11, 14.92, 36.87], [2.52, 12.41, 36.87], [2.52, 14.92, 34.95], [5.11, 12.41, 34.9], [2.53, 12.38, 33.16], [5.11, 14.9, 33.2], [5.14, 12.5, 31.23], [2.52, 14.89, 31.37], [5.14, 14.92, 28.66], [2.58, 12.6, 29.67], [2.53, 9.9, 42.78], [5.11, 7.38, 42.74], [2.52, 7.39, 40.7], [5.11, 9.89, 40.69], [5.11, 7.39, 38.8], [2.53, 9.9, 38.73], [5.11, 9.9, 36.87], [2.52, 7.38, 36.87], [2.52, 9.9, 34.95], [5.11, 7.39, 34.9], [2.48, 7.38, 32.95], [5.12, 9.9, 33.1], [5.02, 7.63, 30.91], [2.67, 10.0, 31.08], [0.29, 10.54, 28.44], [2.38, 7.64, 29.3], [2.53, 4.87, 42.78], [5.11, 2.36, 42.74], [2.52, 2.36, 40.7], [5.11, 4.87, 40.69], [5.11, 2.36, 38.8], [2.53, 4.87, 38.73], [5.11, 4.87, 36.87], [2.52, 2.36, 36.87], [2.52, 4.87, 34.95], [5.11, 2.36, 34.9], [2.49, 2.35, 32.86], [5.09, 4.87, 32.85], [5.07, 2.12, 30.84], [2.54, 4.9, 30.81], [5.14, 4.93, 28.59], [2.5, 2.23, 29.23], [2.53, 19.95, 42.78], [5.11, 17.44, 42.74], [2.52, 17.44, 40.7], [5.11, 19.95, 40.69], [5.11, 17.44, 38.8], [2.53, 19.95, 38.73], [5.11, 19.95, 36.87], [2.52, 17.44, 36.87], [2.52, 19.95, 34.95], [5.11, 17.44, 34.9], [2.54, 17.51, 33.08], [5.11, 19.93, 32.99], [5.17, 17.18, 31.24], [2.51, 19.86, 30.78], [5.08, 18.93, 28.51], [2.65, 17.15, 29.61]], "relaxed_positions_A": [[4.76, 5.87, 7.62], [5.0, 0.94, 8.55], [3.95, 2.89, 8.52], [1.23, 2.55, 8.74], [0.09, 4.4, 8.93], [0.97, 6.37, 9.57], [3.5, 0.72, 9.78], [2.74, 2.69, 10.22], [3.85, 4.68, 10.43], [1.33, 4.21, 10.76], [2.38, 6.15, 10.98], [1.71, 1.39, 11.5], [4.29, 2.51, 11.7], [4.95, 4.4, 12.34], [3.93, 6.39, 12.49], [1.25, 5.92, 12.76], [0.21, 1.22, 12.87], [0.85, 3.14, 13.53], [3.43, 4.24, 13.69], [2.8, 6.17, 14.33], [3.84, 1.45, 14.47], [1.33, 0.97, 14.73], [2.37, 2.94, 14.87], [1.74, 4.88, 15.51], [4.32, 5.98, 15.67], [4.96, 1.21, 16.3], [3.92, 3.19, 16.44], [1.25, 2.71, 16.71], [0.21, 4.68, 16.85], [0.85, 6.62, 17.48], [3.43, 1.02, 17.64], [2.8, 2.96, 18.28], [3.84, 4.93, 18.42], [1.33, 4.45, 18.68], [2.37, 6.43, 18.82], [1.74, 1.66, 19.46], [4.32, 2.76, 19.62], [4.96, 4.7, 20.25], [3.92, 6.67, 20.39], [1.25, 6.19, 20.66], [0.21, 1.47, 20.8], [0.85, 3.4, 21.43], [3.43, 4.5, 21.59], [2.8, 6.43, 22.23], [3.84, 1.72, 22.37], [1.34, 1.24, 22.63], [2.37, 3.22, 22.78], [1.7, 5.15, 23.39], [4.26, 6.26, 23.65], [4.98, 1.51, 24.18], [3.92, 3.48, 24.35], [1.27, 2.98, 24.63], [0.21, 4.95, 24.8], [0.91, 0.21, 25.31], [3.62, 1.37, 25.68], [2.78, 3.25, 26.24], [3.9, 5.15, 26.4], [1.37, 4.76, 26.56], [2.47, 6.66, 26.59], [1.81, 1.88, 27.36], [4.76, 12.57, 7.62], [5.0, 7.64, 8.55], [3.95, 9.59, 8.52], [1.23, 9.25, 8.74], [0.09, 11.1, 8.93], [0.97, 13.07, 9.57], [3.5, 7.42, 9.78], [2.74, 9.39, 10.22], [3.85, 11.38, 10.43], [1.33, 10.91, 10.76], [2.38, 12.85, 10.98], [1.71, 8.09, 11.5], [4.29, 9.22, 11.7], [4.95, 11.1, 12.34], [3.93, 13.09, 12.49], [1.25, 12.62, 12.76], [0.21, 7.92, 12.87], [0.85, 9.84, 13.53], [3.43, 10.94, 13.69], [2.8, 12.87, 14.33], [3.84, 8.15, 14.47], [1.33, 7.67, 14.73], [2.37, 9.64, 14.87], [1.74, 11.58, 15.51], [4.32, 12.68, 15.67], [4.96, 7.91, 16.3], [3.92, 9.89, 16.44], [1.25, 9.41, 16.71], [0.21, 11.38, 16.85], [0.85, 13.32, 17.48], [3.43, 7.72, 17.64], [2.8, 9.66, 18.28], [3.84, 11.63, 18.42], [1.33, 11.15, 18.68], [2.37, 13.13, 18.82], [1.74, 8.36, 19.46], [4.32, 9.46, 19.62], [4.96, 11.4, 20.25], [3.92, 13.37, 20.39], [1.25, 12.89, 20.66], [0.21, 8.17, 20.8], [0.85, 10.11, 21.43], [3.43, 11.2, 21.59], [2.78, 13.15, 22.26], [3.84, 8.39, 22.35], [1.34, 7.93, 22.61], [2.38, 9.91, 22.74], [1.66, 11.81, 23.34], [4.16, 12.99, 23.76], [4.99, 8.18, 24.17], [3.95, 10.12, 24.27], [1.3, 9.65, 24.61], [0.2, 11.65, 24.79], [0.93, 6.92, 25.33], [3.66, 8.05, 25.7], [2.76, 9.93, 26.08], [3.87, 11.69, 26.36], [1.34, 11.36, 26.55], [2.46, 13.29, 26.64], [1.93, 8.69, 27.48], [4.76, 19.27, 7.62], [5.0, 14.34, 8.55], [3.95, 16.29, 8.52], [1.23, 15.95, 8.74], [0.09, 17.8, 8.93], [0.97, 19.77, 9.57], [3.5, 14.12, 9.78], [2.74, 16.09, 10.22], [3.85, 18.08, 10.43], [1.33, 17.61, 10.76], [2.38, 19.55, 10.98], [1.71, 14.8, 11.5], [4.29, 15.92, 11.7], [4.95, 17.8, 12.34], [3.93, 19.79, 12.49], [1.25, 19.32, 12.76], [0.21, 14.62, 12.87], [0.85, 16.54, 13.53], [3.43, 17.64, 13.69], [2.8, 19.57, 14.33], [3.84, 14.85, 14.47], [1.33, 14.37, 14.73], [2.37, 16.34, 14.87], [1.74, 18.28, 15.51], [4.32, 19.38, 15.67], [4.96, 14.62, 16.3], [3.92, 16.59, 16.44], [1.25, 16.11, 16.71], [0.21, 18.09, 16.85], [0.85, 20.02, 17.48], [3.43, 14.42, 17.64], [2.8, 16.36, 18.28], [3.84, 18.33, 18.42], [1.33, 17.85, 18.68], [2.37, 19.83, 18.82], [1.74, 15.06, 19.46], [4.32, 16.16, 19.62], [4.96, 18.1, 20.25], [3.92, 20.07, 20.39], [1.25, 19.6, 20.66], [0.21, 14.87, 20.8], [0.85, 16.81, 21.43], [3.43, 17.91, 21.59], [2.79, 19.83, 22.24], [3.84, 15.12, 22.43], [1.32, 14.63, 22.65], [2.35, 16.62, 22.8], [1.7, 18.54, 23.39], [4.27, 19.66, 23.63], [4.95, 14.89, 24.3], [3.85, 16.81, 24.47], [1.23, 16.38, 24.63], [0.18, 18.34, 24.81], [1.0, 13.52, 25.26], [3.81, 14.76, 26.03], [2.73, 16.65, 26.36], [3.89, 18.65, 26.37], [1.35, 18.19, 26.56], [2.42, 0.05, 26.59], [1.58, 15.19, 27.16], [2.62, 14.91, 42.9], [5.19, 12.4, 42.85], [2.61, 12.4, 40.81], [5.2, 14.91, 40.81], [5.2, 12.4, 38.92], [2.62, 14.91, 38.85], [5.2, 14.91, 36.98], [2.61, 12.4, 36.98], [2.61, 14.91, 35.07], [5.2, 12.4, 35.01], [2.62, 12.38, 33.25], [5.22, 14.91, 33.24], [5.23, 12.43, 31.3], [2.67, 14.88, 31.38], [5.36, 14.95, 28.92], [2.67, 12.55, 29.65], [2.62, 9.88, 42.9], [5.19, 7.37, 42.85], [2.61, 7.37, 40.81], [5.2, 9.88, 40.81], [5.2, 7.37, 38.92], [2.62, 9.89, 38.85], [5.2, 9.89, 36.98], [2.61, 7.37, 36.98], [2.61, 9.89, 35.07], [5.2, 7.37, 35.01], [2.58, 7.35, 33.03], [5.21, 9.87, 33.15], [5.15, 7.54, 30.95], [2.75, 9.98, 31.11], [0.39, 10.33, 28.57], [2.55, 7.64, 29.33], [2.62, 4.86, 42.9], [5.19, 2.35, 42.85], [2.61, 2.35, 40.81], [5.2, 4.86, 40.81], [5.2, 2.35, 38.92], [2.62, 4.86, 38.85], [5.2, 4.86, 36.98], [2.61, 2.35, 36.98], [2.61, 4.86, 35.07], [5.2, 2.35, 35.01], [2.58, 2.36, 32.96], [5.15, 4.86, 32.95], [5.18, 2.06, 30.89], [2.53, 4.89, 30.86], [5.12, 4.85, 28.61], [2.65, 2.2, 29.16], [2.62, 19.94, 42.9], [5.19, 17.42, 42.85], [2.61, 17.43, 40.81], [5.2, 19.93, 40.81], [5.2, 17.43, 38.92], [2.62, 19.94, 38.85], [5.2, 19.94, 36.98], [2.61, 17.42, 36.98], [2.61, 19.94, 35.07], [5.2, 17.43, 35.01], [2.64, 17.48, 33.16], [5.2, 19.95, 33.1], [5.24, 17.33, 31.3], [2.58, 19.88, 30.86], [5.1, 19.02, 28.5], [2.71, 17.18, 29.6]], "largest_force_eV_per_A": 0.104}, "notes_on_the_results": {"warnings": ["HfO₂'s bare levels, and so the dipole, are those of its partly filled plane, and may be far from a real surface's. So may the line-up, where the crystals hardly bond."]}, "run_times": ["structure search with the learned potential PET-MAD and D3 (244 atoms): 447 s on 16 vCPUs (Intel Xeon).", "r²SCAN+rVV10 potentials and edges of a bulk crystal in our DFT code (12 atoms): 13 s on 16 vCPUs (AMD EPYC).", "HSE06 band edges of a bulk crystal in our DFT code (12 atoms): 9 s on 16 vCPUs (AMD EPYC).", "r²SCAN+rVV10 relaxation of a slab in our DFT code, 6 runs (64 to 244 atoms): 69 to 3,855 s each on 16 vCPUs (AMD EPYC).", "r²SCAN+rVV10 single point of a slab in our DFT code, 2 runs (244 atoms): 337 to 378 s each on 60 vCPUs (AMD EPYC, Intel Xeon).", "r²SCAN+rVV10 single point of a slab in our DFT code, 3 runs (64 to 180 atoms): 34 to 380 s each on 16 vCPUs (AMD EPYC)."]}